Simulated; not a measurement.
{"formula": "La21Mo8C12Bi7", "space_group": "Fm-3m", "property": "orbital make-up of the electronic states", "method": {"name": "r²SCAN, with Löwdin's projections of the states", "program": "our DFT code", "known_error": "In our tests on 61 crystals, our DFT code and VASP agreed within 0.05 eV on a centre and 1 point on a share nine times in ten, but another choice of orbitals often changes a share by 10 to 60% of itself, and typically moves a centre by 0.1 eV, or by 0.3 for an early metal's d and 0.7 for a metal's p."}, "notes": ["Our DFT code projects the states on free atoms' orbitals, made orthogonal by Löwdin's method, and our own script averages over energy, so counts and shares are approximate.", "The values leave out spin–orbit coupling.", "The remaining notes are on the crystal's structure and ground state.", "r²SCAN can give a metal moments that are too large, or that the real one lacks, and can choose the wrong order."], "caution": "The crystal's structure or ground state is in some doubt; see the notes after the results.", "structure": {"cell": {"a": 16.966}, "sites": [["La", "4a", 0, 0, 0], ["La", "32f", 0.1331, 0.1331, 0.1331], ["La", "48i", 0.5, 0.1707, 0.1707], ["Mo", "32f", 0.3055, 0.3055, 0.3055], ["C", "48g", 0.0998, 0.25, 0.25], ["Bi", "4b", 0.5, 0.5, 0.5], ["Bi", "24e", 0.2087, 0, 0]], "relaxed_in": "r²SCAN", "starting_structure": "a guess, made by putting other elements into another crystal's structure, and relaxing or resizing it with learned potentials"}, "values": {"filled_shells": null, "shares_at_the_fermi_level_percent": null}, "ground_state": {"method": "r²SCAN", "program": "our DFT code", "energy_above_hull_meV_per_atom": 0, "magnetic_order": "antiferromagnetic", "kind_of_order_is_decided_in_this_method": false}, "notes_on_the_results": {"notes": ["A run for this analysis departs from the ground state's: a moment differs by 0.53 μB. So one of the two isn't converged, or they are in different states. For that reason its figures, which follow, don't count as the crystal's values. Filled states per atom, of the shells that this analysis covers, with their centre, and in brackets their mean energies around the 10% and the 90% mark: La 5d, 2.0 electrons at −2.07 eV (−6.95 to −0.29); La 4f, 0.2 electrons at −1.81 eV (−5.31 to −0.21); Mo 4d, 5.0 electrons at −3.02 eV (−6.79 to −0.59); C 2p, 3.1 electrons at −2.95 eV (−4.34 to −1.30); Bi 6s, 1.6 electrons at −10.78 eV (−11.02 to −10.07); Bi 6p, 3.8 electrons at −2.28 eV (−3.09 to −1.38). Energies are from the Fermi level, and states are counted down to −12 eV, or −17 for La 5d, Mo 4d, C 2p, Bi 6s and Bi 6p. A shell may have gaps between its marks, and a little weight in a distant band can pull either one far out. The d shell of La is wide enough to take in part of its neighbours' states, so its count can be too high. The f shell of La is empty in the free atom, so what is counted in it is mixed in from other states, and depends much on the projection.", "A run for this analysis departs from the ground state's: a moment differs by 0.53 μB. So one of the two isn't converged, or they are in different states. For that reason its figures, which follow, don't count as the crystal's values. States at the Fermi level, per eV and per atom of each element: La 5d 0.767, La 4f 0.074, Mo 4d 0.756, C 2p 0.124, Bi 6s 0.006 and Bi 6p 0.081. So the states there are 57% La 5d, 6% La 4f, 21% Mo 4d, 5% C 2p, 2% Bi 6p and 8% in other orbitals. The d shell of La is wide enough to take in part of its neighbours' states, so its share can be too high. The f shell of La is empty in the free atom, so its share depends much on the projection. All the states, of both spins, per eV and atom: 0.587 at the Fermi level. Below it they average 0.569 over 0.3 eV and 0.515 over 1.5 eV, and above it 0.799 and 0.845. Within 1.5 eV of the Fermi level, and averaged over about 0.1 eV, that density is highest (1.61) at +1.30 eV. It is lowest (0.38) at −1.40 eV.", "The remaining notes are on the crystal's structure and ground state.", "The magnetic order is undecided, since the orders that were compared may have ended in different structures or states.", "In its magnetic order, a distortion shifts atoms by up to 0.03 Å, which is averaged out in the structure that is given."]}, "run_times": {"this_property": ["Our DFT code, r²SCAN single point with density of states, 3 runs (96 atoms, 7×7×7 k-mesh for the density of states, spin-polarised): from 27 min (4×4×4 k-mesh) to 82 min (6×6×6 k-mesh) on 32 vCPUs, summing to 2.3 h.", "Our DFT code, r²SCAN single point with density of states, with its SCF unconverged, 2 runs (96 atoms, 6×6×6 k-mesh, 7×7×7 k-mesh for the density of states, spin-polarised): 1.9 to 2.9 h each on 32 vCPUs (Intel Xeon).", "Our DFT code, r²SCAN single point with density of states, out of memory (96 atoms, 6×6×6 k-mesh, 7×7×7 k-mesh for the density of states, spin-polarised): 8 s on 32 vCPUs (Intel Xeon).", "Together these used 225 vCPU-hours."]}}